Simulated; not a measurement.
{"formula": "CrRh4Ga3", "space_group": "R-3m", "property": "Bader charges", "method": {"name": "r²SCAN, with Bader's analysis of the density", "program": "our DFT code", "known_error": "In our tests on over 100 crystals, our DFT code's and VASP's mean charges of an element differed by 0.01 e in the median, and by about 0.3 e at most, in perchlorates, where our DFT code's match a calculation with all the electrons."}, "notes": ["Sites are numbered by element in the order of the structure's list, and are given only where an element's atoms differ by 0.05 e or more.", "A Bader charge is not an oxidation state: in a salt it's usually smaller, and in an alloy it also counts how the atoms share the space.", "Our own script averages the atoms' charges, and gives any maximum of the density on a bond between two like atoms of a non-metal or metalloid to those atoms.", "Electrons between the atoms, as in an electride, count as an atom's unless the density has a maximum there.", "The remaining notes are on the crystal's structure and ground state.", "r²SCAN can give a metal moments that are too large, or that the real one lacks, and can choose the wrong order."], "caution": "The crystal's structure or ground state is in some doubt; see the notes after the results.", "values": {"mean_charges_e": {"Cr": 0.97, "Rh": -0.7, "Ga": 0.61}, "charges_of_unlike_sites_e": {"Rh1": -0.64, "Rh2": -0.75, "Ga1": 0.67, "Ga2": 0.58}, "mean_basin_volumes_Å3": {"Cr": 9.9, "Rh": 16.5, "Ga": 11.0}}, "structure": {"cell": {"a": 4.261, "c": 20.767}, "sites": [["Cr", "3a", 0, 0, 0], ["Rh", "6c", 0, 0, 0.1268], ["Rh", "6c", 0, 0, 0.3782], ["Ga", "3b", 0, 0, 0.5], ["Ga", "6c", 0, 0, 0.2543]], "relaxed_in": "r²SCAN", "starting_structure": "a guess, made by putting other elements into another crystal's structure, and relaxing or resizing it with learned potentials"}, "ground_state": {"method": "r²SCAN", "program": "our DFT code", "energy_above_hull_meV_per_atom": 0, "magnetic_order": "antiferromagnetic"}, "notes_on_the_results": {"notes": ["The remaining notes are on the crystal's structure and ground state.", "In its magnetic order, a distortion strains the crystal by up to 0.2%, which is averaged out in the structure that is given."]}, "run_times": {"this_property": ["Our DFT code, r²SCAN single point with Bader charges (16 atoms, 432 k-points, spin-polarised): 44 s on 16 vCPUs (AMD EPYC)."]}}